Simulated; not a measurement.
{"material": "R-3m KHoS₂(0001) on Cmcm BaZnOS(011)", "family": "junctions of semiconductors and insulators", "design": {"substrate": "BaZnOS", "film": "KHoS2", "fit": 1}, "method": "One abrupt interface between two stoichiometric slabs in vacuum, at 0 K, with the film strained to the substrate. Indices are on the axes of each space group's standard setting. Each crystal was relaxed beforehand in r²SCAN+rVV10 in VASP. The learned potential PET-MAD ranked its faces and endings, and with D3 chose the arrangement, and but for magnetic metals and some other magnets set the film's thinning and inner displacements and each slab's far face, which DFT holds as they are. r²SCAN+rVV10 in our DFT code (PAW, 480 eV, dipole correction) relaxed up to 6 Å on each side of the interface, and the same atoms of each slab alone, for up to three pairs of endings. The values are those of the pair with the highest work of separation less the cost of its two cuts, which is the potential's less what the bare slabs gain in DFT. Band edges are those of the unstrained bulk crystals in HSE06, plus any spin–orbit shift from r²SCAN in VASP, lined up by the atoms' potentials in each slab's middle, and followed to the interface along any field there.", "check_against_measurements": {"summary": "The valence offsets were compared with published measurements on 103 pairs, whatever face was measured, and the conduction offsets on 40, many of them derived from measured gaps. They were 0.91 and 0.93 eV off (root mean square). Half of the valence offsets were within 0.38 eV, but 19 missed by over 1 eV, and the worst by 3.9 eV. Sorted afterwards, those with a face that is said to be made neutral by a partly filled plane, or with a warning of a field, did no better than predicting no change, and those with a gap of over 6 eV were about 1.2 eV off. The work and the dipole are unchecked. About a fifth of the library was added after this comparison: most of its magnets, ordered alloys and semimetals, every crystal of over 24 atoms, and those with Pr, Nd or a noble gas.", "properties": {"valence offset": {"bar": "missed, with a mean error in a change of 0.92 eV, against a bar of 0.35 and 1.76 for predicting no change", "least_change_taken_as_resolved": "0.95 eV"}, "conduction offset": {"bar": "missed, with a mean error in a change of 0.70 eV, against a bar of 0.35 and 1.42 for predicting no change", "least_change_taken_as_resolved": "0.95 eV"}}}, "known_limit": "Where our DFT code holds a lanthanide's 4f shell in the core, it uses pslibrary's PAW files with an added f projector. That projector was set by agreement with VASP, so a repeat in VASP isn't wholly independent. Our DFT code often warns that a k-mesh, which is shifted off Γ, lacks the crystal's symmetry. For 107 bulk crystals with that warning, the HSE06 gaps were within 0.1 eV of VASP's. Its effect on the slabs is untested.", "warnings": ["The 4f electrons of Ho are held in the core, as for a trivalent atom, by pslibrary's PAW files with an added f projector that was set by agreement with VASP.", "Nothing tests how far the two crystals would react in time, or whether this interface could be grown. Other faces, endings or oxygen contents can give very different values."], "caution": "Some of these results are doubtful; see the notes after them.", "substrate": {"formula": "BaZnOS", "space_group": "Cmcm", "lattice_lengths_A": [3.932, 12.838, 6.094], "face": "(011)", "cells_in_the_ending": 1, "outer_planes_before_relaxing": "BaZn, S at 0.5 Å, O₂ at 0.8 Å, S at 1.1 Å", "on_the_relaxed_bare_face": "each element's outermost atom lies at a depth of 0.0 Å for S, 0.1 Å for Zn, 0.2 Å for Ba and 0.7 Å for O", "hse06_gap_eV": 3.38, "r2scan_rvv10_gap_without_spin_orbit_coupling_eV": 2.62, "spin_orbit_coupling_included": true, "bare_ionisation_energy_eV": 4.92, "bare_electron_affinity_eV": 1.54}, "film": {"formula": "KHoS2", "space_group": "R-3m", "lattice_lengths_A": [4.0, 4.0, 21.816], "face": "(0001)", "cells_in_the_ending": 2, "outer_planes_before_relaxing": "K, S₂ at 2.2 Å", "on_the_relaxed_bare_face": "each element's outermost atom lies at a depth of 0.0 Å for K, 1.8 Å for S and 3.3 Å for Ho", "note": "The lattice lengths are the unstrained crystal's, and the bare levels the strained film's.", "hse06_gap_eV": 3.18, "r2scan_rvv10_gap_without_spin_orbit_coupling_eV": 2.65, "spin_orbit_coupling_included": true, "bare_ionisation_energy_eV": 2.36, "bare_electron_affinity_eV": -0.82}, "fit": "4 cells of KHoS₂(0001) on 1 of BaZnOS(011), with [11-20] along [100], in 55.9 Å² and 104 atoms; the film is strained by +2.6% and −1.7% in the plane and −0.2% along its normal", "values": {"valence_offset_eV": 0.47, "conduction_offset_eV": 0.27, "work_of_separation_J_per_m2": 0.8, "shortest_distance_across_A": 2.6, "interface_dipole_eV": -2.1, "alignment": "staggered (type II), with the lower conduction edge in BaZnOS and the higher valence edge in KHoS₂"}, "standard_errors": {}, "definitions": {"valence_offset_eV": "The film's valence edge less the substrate's.", "conduction_offset_eV": "The film's conduction edge less the substrate's.", "work_of_separation_J_per_m2": "The energy to part the interface into two relaxed slabs, with the film still strained.", "shortest_distance_across_A": "The shortest distance between an atom of the substrate and one of the film.", "interface_dipole_eV": "How far joining raises the film's levels against the substrate's, from where a common vacuum level puts them."}, "search": ["the learned potential PET-MAD, with D3's dispersion, relaxed 32 placings, and has a work of separation of 0.88 J/m² for this one", "BaZnOS ends, before relaxing and in one cell of its face, in BaZn, S at 0.5 Å, O₂ at 0.8 Å, S at 1.1 Å", "KHoS₂(0001) is made neutral by a partly filled outer plane, and ends, before relaxing and in 2 cells of its face, in K, S₂ at 2.2 Å", "the potential has no spin, and was given Y in place of Ho"], "other_endings": [], "bonding": "shortest distance across 2.60 Å (K–O, the film's atom first); contacts within 1.17 times their covalent radii and 0.7 Å of both atoms' shortest: K–O 5.4 per nm² at 2.60–2.93 Å, K–S 3.6 per nm² at 3.02–3.13 Å, S–Ba 3.6 per nm² at 3.36–3.38 Å, K–Zn 7.2 per nm² at 3.41–3.55 Å", "structure": {"cell_A": [[3.932, 0.0, 0.0], [0.0, 14.211, 0.0], [0.0, 0.0, 53.76]], "symbols": "Zn Ba S O O S Ba Zn Zn Ba S O O S Ba Zn Zn Ba S O O S Ba Zn Zn Ba S O O S Ba Zn Zn Ba S O O S Ba Zn Zn Ba S O O S Ba Zn Zn Ba S O O S Ba Zn K S S Ho Ho S S K K S S Ho Ho S S K K S S Ho Ho S S K K S S Ho Ho S S K K S S Ho Ho S S K K S S Ho Ho S S K", "substrate_atoms": 56, "positions_from_the_learned_potential_A": [[0.0, 4.5, 6.8], [0.0, 11.6, 6.86], [1.97, 3.31, 6.73], [1.96, 13.23, 7.34], [0.0, 6.12, 7.7], [1.97, 9.2, 7.51], [0.0, 1.1, 8.07], [0.0, 8.02, 8.04], [1.96, 12.95, 9.29], [1.97, 5.76, 9.33], [3.93, 11.87, 9.88], [3.93, 7.76, 10.09], [1.96, 0.55, 10.03], [3.93, 3.39, 10.34], [1.97, 9.51, 10.83], [1.97, 2.34, 10.9], [3.93, 7.19, 11.99], [3.93, 14.2, 12.04], [1.97, 6.09, 12.52], [1.97, 1.88, 12.83], [0.0, 8.98, 12.83], [1.97, 11.88, 13.14], [0.0, 3.77, 13.62], [0.0, 10.78, 13.66], [1.97, 1.39, 14.75], [1.97, 8.4, 14.79], [0.0, 0.29, 15.27], [0.0, 10.29, 15.58], [1.97, 3.18, 15.58], [0.0, 6.08, 15.89], [1.97, 12.18, 16.37], [1.97, 4.98, 16.41], [3.93, 9.8, 17.5], [3.93, 2.6, 17.55], [1.97, 8.7, 18.02], [1.97, 4.49, 18.33], [0.0, 11.6, 18.33], [1.97, 0.28, 18.64], [0.0, 6.38, 19.12], [0.0, 13.39, 19.17], [1.97, 4.0, 20.24], [1.97, 10.99, 20.3], [3.93, 2.91, 20.78], [3.93, 12.86, 21.09], [1.96, 5.8, 21.11], [0.0, 8.68, 21.43], [1.97, 0.54, 21.84], [1.97, 7.66, 22.03], [0.01, 12.4, 23.04], [0.0, 5.29, 22.87], [1.97, 11.21, 23.53], [1.96, 7.13, 23.9], [0.0, 0.07, 23.72], [1.96, 2.98, 24.19], [0.02, 8.91, 24.83], [3.93, 1.83, 24.41], [2.02, 5.68, 47.03], [2.02, 3.39, 45.15], [0.05, 6.92, 45.19], [2.01, 8.16, 43.72], [0.05, 4.56, 43.65], [2.01, 5.8, 42.19], [0.05, 9.31, 42.19], [0.05, 6.99, 40.06], [2.01, 3.44, 40.06], [0.05, 4.62, 37.9], [2.01, 8.17, 37.9], [0.05, 2.26, 36.43], [2.01, 5.81, 36.43], [0.05, 7.0, 34.97], [2.01, 3.45, 34.97], [2.01, 8.18, 32.8], [0.05, 4.63, 32.8], [2.01, 5.92, 30.7], [0.04, 9.42, 30.57], [2.01, 3.44, 29.29], [0.05, 7.06, 29.18], [2.01, 8.22, 27.51], [0.05, 4.66, 27.89], [2.01, 5.54, 25.96], [2.02, 12.78, 47.03], [2.02, 10.5, 45.15], [0.05, 14.02, 45.19], [2.01, 1.05, 43.72], [0.05, 11.66, 43.65], [2.01, 12.91, 42.19], [0.05, 2.21, 42.19], [0.05, 14.1, 40.06], [2.01, 10.55, 40.06], [0.05, 11.72, 37.9], [2.01, 1.06, 37.9], [0.05, 9.36, 36.43], [2.01, 12.92, 36.43], [0.05, 14.11, 34.97], [2.01, 10.56, 34.97], [2.01, 1.07, 32.8], [0.05, 11.73, 32.8], [2.01, 12.89, 30.64], [0.05, 2.25, 30.77], [2.01, 10.62, 29.04], [0.05, 14.15, 29.17], [2.02, 1.19, 27.79], [0.04, 11.81, 27.57], [1.99, 13.38, 25.64]], "relaxed_positions_A": [[0.0, 4.5, 6.8], [0.0, 11.6, 6.86], [1.97, 3.31, 6.73], [1.96, 13.23, 7.34], [0.0, 6.12, 7.7], [1.97, 9.2, 7.51], [0.0, 1.1, 8.07], [0.0, 8.02, 8.04], [1.96, 12.95, 9.29], [1.97, 5.76, 9.33], [3.93, 11.87, 9.88], [3.93, 7.76, 10.09], [1.96, 0.55, 10.03], [3.93, 3.39, 10.34], [1.97, 9.51, 10.83], [1.97, 2.34, 10.9], [3.93, 7.19, 11.99], [3.93, 14.2, 12.04], [1.97, 6.09, 12.52], [1.97, 1.88, 12.83], [0.0, 8.98, 12.83], [1.97, 11.88, 13.14], [0.0, 3.77, 13.62], [0.0, 10.78, 13.66], [1.97, 1.39, 14.75], [1.97, 8.4, 14.79], [0.0, 0.29, 15.27], [0.0, 10.29, 15.58], [1.97, 3.18, 15.58], [0.0, 6.08, 15.89], [1.97, 12.18, 16.37], [1.97, 4.98, 16.41], [3.93, 9.8, 17.5], [3.93, 2.6, 17.55], [1.97, 8.7, 18.02], [1.97, 4.49, 18.33], [0.0, 11.6, 18.33], [1.97, 0.28, 18.64], [0.0, 6.38, 19.12], [0.0, 13.39, 19.17], [1.97, 4.01, 20.24], [1.97, 10.99, 20.31], [3.93, 2.91, 20.77], [3.93, 12.86, 21.09], [1.97, 5.81, 21.1], [0.0, 8.68, 21.41], [1.97, 0.54, 21.87], [1.97, 7.67, 22.03], [0.01, 12.39, 23.04], [0.0, 5.29, 22.89], [1.97, 11.22, 23.52], [1.97, 7.13, 23.9], [0.0, 0.07, 23.7], [1.97, 2.97, 24.2], [0.02, 8.92, 24.86], [3.93, 1.81, 24.42], [2.01, 5.68, 47.02], [2.01, 3.39, 45.14], [0.04, 6.92, 45.19], [2.01, 8.16, 43.71], [0.04, 4.56, 43.65], [2.01, 5.8, 42.18], [0.04, 9.31, 42.18], [0.04, 7.0, 40.05], [2.01, 3.44, 40.05], [0.04, 4.62, 37.89], [2.01, 8.17, 37.89], [0.04, 2.26, 36.42], [2.01, 5.81, 36.42], [0.04, 7.0, 34.96], [2.01, 3.45, 34.96], [2.01, 8.18, 32.79], [0.04, 4.63, 32.79], [2.01, 5.92, 30.66], [0.04, 9.42, 30.54], [2.01, 3.43, 29.27], [0.04, 7.06, 29.18], [2.0, 8.23, 27.51], [0.04, 4.66, 27.88], [2.01, 5.55, 25.97], [2.01, 12.78, 47.02], [2.01, 10.5, 45.14], [0.04, 14.02, 45.19], [2.01, 1.05, 43.71], [0.04, 11.66, 43.65], [2.01, 12.91, 42.18], [0.04, 2.21, 42.18], [0.04, 14.1, 40.05], [2.01, 10.55, 40.05], [0.04, 11.72, 37.89], [2.01, 1.06, 37.89], [0.04, 9.36, 36.42], [2.01, 12.92, 36.42], [0.04, 14.11, 34.96], [2.01, 10.56, 34.96], [2.01, 1.07, 32.79], [0.04, 11.73, 32.79], [2.01, 12.9, 30.6], [0.04, 2.26, 30.73], [2.0, 10.63, 29.05], [0.04, 14.15, 29.16], [2.01, 1.19, 27.79], [0.04, 11.8, 27.57], [1.99, 13.36, 25.66]], "largest_force_eV_per_A": 0.071}, "notes_on_the_results": {"warnings": ["KHoS₂'s bare levels, and so the dipole, are those of its partly filled plane, and may be far from a real surface's. So may the line-up, where the crystals hardly bond."]}, "run_times": ["structure search with the learned potential PET-MAD and D3 (104 atoms): 205 s on 16 vCPUs (AMD EPYC).", "r²SCAN+rVV10 potentials and edges of a bulk crystal in our DFT code, 2 runs (4 to 8 atoms): 6 to 7 s each on 16 vCPUs (AMD EPYC, Intel Xeon).", "HSE06 band edges of a bulk crystal in our DFT code (8 atoms): 10 s on 16 vCPUs (AMD EPYC).", "HSE06 band edges of a bulk crystal in our DFT code (4 atoms): 18 s on 16 vCPUs (AMD EPYC).", "r²SCAN+rVV10 relaxation of a slab in our DFT code, 3 runs (48 to 104 atoms): 67 to 264 s each on 16 vCPUs (Intel Xeon).", "r²SCAN+rVV10 single point of a slab in our DFT code, 3 runs (48 to 104 atoms): 58 to 241 s each on 16 vCPUs (Intel Xeon)."]}